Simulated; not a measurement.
{"formula": "Y4PtInGe4", "space_group": "C2/m", "property": "orbital make-up of the electronic states", "method": {"name": "r²SCAN, with Löwdin's projections of the states", "program": "our DFT code", "known_error": "In our tests on 61 crystals, our DFT code and VASP agreed within 0.05 eV on a centre and 1 point on a share nine times in ten, but another choice of orbitals often changes a share by 10 to 60% of itself, and typically moves a centre by 0.1 eV, or by 0.3 for an early metal's d and 0.7 for a metal's p."}, "notes": ["Our DFT code projects the states on free atoms' orbitals, made orthogonal by Löwdin's method, and our own script averages over energy, so counts and shares are approximate.", "A shell's centre is the mean energy of the middle 80% of its filled states, over all its element's atoms, and its marks are the means around their 10% and 90% points. Its count includes its share of the bonds, so a formally empty shell has one too.", "Energies are from the Fermi level, and states are counted down to −12 eV, or −17 for Y 4d, In 5s, In 5p, Ge 4s and Ge 4p. A shell may have gaps between its marks, so its centre is a mean and needn't be a level. Weight in a distant band can pull a mark far out, and the centre too.", "Densities of states are of both spins, and are converged to about 5%, except beside narrow peaks and in dips. Those at the Fermi level are averaged over about 0.1 eV, so beside a steep edge they take in its tail.", "The rest of the states lies in shells that aren't named, such as most elements' outer s, or in no orbital, as between the atoms. Most metals' empty p shells aren't projected on, so their neighbours' counts and shares take in part of that weight.", "The d shell of Y is wide enough to take in part of the neighbours' states, so its weight in the filled states and at the Fermi level can be too high.", "These states are calculated without spin–orbit coupling, which would split In 5p and Pt 5d."], "caution": "The crystal's structure or ground state is in some doubt; see the notes after the results.", "values": {"filled_shells": {"Y 4d": {"electrons_per_atom": 2.1, "centre_eV": -2.54, "lower_mark_eV": -7.6, "upper_mark_eV": -0.4}, "Pt 5d": {"electrons_per_atom": 8.9, "centre_eV": -4.02, "lower_mark_eV": -5.5, "upper_mark_eV": -2.1}, "In 5s": {"electrons_per_atom": 1.1, "centre_eV": -6.05, "lower_mark_eV": -9.3, "upper_mark_eV": -1.9}, "In 5p": {"electrons_per_atom": 2.1, "centre_eV": -3.26, "lower_mark_eV": -8.8, "upper_mark_eV": -1.0}, "Ge 4s": {"electrons_per_atom": 1.3, "centre_eV": -9.1, "lower_mark_eV": -10.8, "upper_mark_eV": -4.5}, "Ge 4p": {"electrons_per_atom": 3.0, "centre_eV": -3.16, "lower_mark_eV": -6.4, "upper_mark_eV": -1.1}}, "states_at_the_fermi_level_per_eV_per_atom": 0.39, "mean_states_per_eV_per_atom_in_ranges_from_the_fermi_level": {"−1.5 to 0 eV": 0.41, "−0.3 to 0 eV": 0.42, "0 to 0.3 eV": 0.38, "0 to 1.5 eV": 0.49}, "shares_at_the_fermi_level_percent": {"Y 4d": 61, "Ge 4p": 18, "Pt 5d": 5, "In 5p": 5, "Ge 4s": 3, "In 5s": 2, "the rest": 6}, "states_at_the_fermi_level_per_eV_per_atom_of_its_element": {"Y 4d": 0.6, "Pt 5d": 0.2, "In 5s": 0.08, "In 5p": 0.19, "Ge 4s": 0.027, "Ge 4p": 0.18}}, "structure": {"cell": {"a": 20.273, "b": 4.286, "c": 10.413, "beta": 105.6}, "sites": [["Y", "4i", 0.278, 0, 0.1516], ["Y", "4i", 0.3681, 0, 0.5], ["Y", "4i", 0.3724, 0, 0.8582], ["Y", "4i", 0.4622, 0, 0.2259], ["Pt", "4i", 0.2399, 0, 0.6431], ["In", "2a", 0, 0, 0], ["In", "2c", 0, 0, 0.5], ["Ge", "4i", 0.0676, 0, 0.2865], ["Ge", "4i", 0.127, 0, 0.7005], ["Ge", "4i", 0.1413, 0, 0.9547], ["Ge", "4i", 0.1996, 0, 0.3713]], "relaxed_in": "r²SCAN", "starting_structure": "a guess, made by putting other elements into another crystal's structure, and relaxing or resizing it with learned potentials"}, "ground_state": {"method": "r²SCAN", "program": "our DFT code", "energy_above_hull_meV_per_atom": 0, "magnetic_order": "ferromagnetic", "kind_of_order_is_decided_in_this_method": false}, "notes_on_the_results": {"notes": ["Within 1.5 eV of the Fermi level the density of states, per eV and atom and averaged over about 0.1 eV, is highest (0.77) at the upper end of that range. Within 1.5 eV of the Fermi level it is lowest (0.29) at −0.70 eV.", "The remaining notes are on the crystal's structure and ground state.", "The magnetic order is undecided, since no order with opposed spins was tried. DFT often gives a metal weak moments that the real one lacks, so this one's may not be real."]}, "run_times": {"this_property": ["Our DFT code, r²SCAN single point with density of states (20 atoms, 324 k-points, 1,792-point k-mesh for the density of states, spin-polarised): 5.9 min on 16 vCPUs (AMD EPYC)."]}}